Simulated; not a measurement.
{"property": "binding of a point defect to a dislocation", "host": "Rh", "host_structure": "fcc", "dislocation": "1/2⟨110⟩ 60° dislocation", "burgers_vector": "1/2⟨110⟩, 2.67 Å long", "line": "⟨110⟩", "glide_plane": "{111}", "defect": "Ti in place of Rh", "series": ["Substitutes for Rh, and its vacancy, at the 1/2⟨110⟩ 60° dislocation in Rh, by defect", "Ti in place of Rh at the dislocations of Rh, by dislocation", "Substitutional Ti at the 1/2⟨110⟩ 60° dislocation in fcc elements, by host"], "definition": "The defect's energy in the perfect crystal less that at its best place found at the core, each over the same cell without it, so that a positive value means attraction. The defect is defined by the atoms added and removed, and may take any shape.", "cell": "A periodic cell of 630 atoms, 8.0 Å long along the line, has two straight dislocations of opposite sign. Each lies 24 Å from the nearest other, and the cell was strained to cancel its mean normal stresses across the line, which leaves shear stresses of up to 1.8 GPa. Like dislocations repeat every 41 Å on a glide plane, which makes a split or spread core narrower than a lone one. One dislocation takes the defect.", "method": "Plane-wave PAW DFT in our DFT code, at 0 K, with no vibrations or spin–orbit coupling. Every run has a cutoff of 330 eV (the middle of its fade, and below the program's default for many elements), with our DFT code's larger frozen core for Rh, and Gaussian smearing of 0.25 eV. PBEsol relaxed the structures, at its own lattice. The values in r²SCAN and RPBE are single points on those, scaled to each one's own volume. Each supercell's energy follows our DFT code's search for lower electronic states, magnetic ones included. The reference is a perfect supercell of 243 atoms with the same length along the line. Forces are under 0.02 eV/Å, with the atoms over 11 Å across the line from the defect held, on a 1×1×2 k-mesh that is shifted by a quarter step. Half-shifted meshes of 2×3×8 and 3×3×8 in the two cells, run from the same moments with no new search, change PBEsol's binding by -0.01 eV, which is added to each method's value. They also decide between places within 0.08 eV.", "search": "At the core the learned potential PET-MAD made 42 relaxations, from unlike sites and from random leaps. DFT relaxed 5 structures: the lowest of those and some sites picked for their strain or bonding. The perfect crystal was searched likewise, with 1 in DFT.", "known_errors": "This kind of calculation narrowly missed its check against measurements. r²SCAN gave 9 of 13 bindings within a factor of 1.5 (median error 18%), while H in Al, N in Fe, O in Ta and Ag in Al were 36 to 70% too weak. Differences between like cases had 13 of 16 signs right, but a median error of 53%, where 50% was allowed. That covers only the hosts Al, Fe, Ni, Cu, Ag, Ta and W. In a test with embedded-atom potentials, this cell bound a vacancy 15% more strongly in Al and 26% more strongly in Cu than a cell over twice as wide. In 5 DFT repeats, a line at least half as long again changed the binding by 0.015 eV (3%) on average. In 11 random cases, a search twice as wide and from another seed changed none by over 0.03 eV (3%). On nine bindings in Al, Cu, Mo and W, eight of them in smaller cells, r²SCAN in VASP differed by 0.012 eV (2%) on average, and by at most 0.035 eV (9%). On 27 in Al, Nb and Ta it differed by 0.029 eV (4%) on average, and most for Fe, whose moments differed too: by 0.12 eV (14%) in Ta, and by 0.23 eV in Nb, where our DFT code found no binding. In 58 tests of r²SCAN, PBEsol and RPBE on small cells, these settings gave forces within 0.5% of those at 600 eV with the default cores.", "binding_energy_eV": {"PBEsol": 0.3, "r²SCAN": 0.29, "RPBE": 0.25}, "agreement": "All find attraction. They span 0.05 eV, or 18% of their mean size.", "by_place": {"about": "PBEsol's binding at each unlike place that it relaxed, on the relaxations' mesh, plus the finer meshes' change of the best place's binding. So the other rows can be 0.1 eV off.", "columns": ["x from the core's middle (Å)", "y", "the clean site's volume (% over the crystal's)", "nearest atoms", "binding (eV)"], "rows": [[-0.2, 1.3, 4.7, "12 Rh at 2.55–2.83 Å", 0.3], [-2.7, 1.3, 7.3, "12 Rh at 2.57–2.93 Å", 0.28], [-4.4, -3.1, -3.2, "12 Rh at 2.58–2.71 Å", 0.01], [3.1, -11.9, -0.2, "12 Rh at 2.64–2.68 Å", 0.01, "between the dislocations"], [6.0, -0.8, -0.8, "11 Rh at 2.50–2.72 Å", -0.02]]}, "structures_in_PBEsol": {"about": "Of the main states. Atoms are given in Å from the guest, with z along the line, and at the core y normal to {111}. The crystal's nearest neighbours are 2.67 Å apart. A Löwdin charge depends on its basis, and suits only a comparison of the two places.", "clean_core": {"atoms_unlike_the_crystal's_by_common_neighbour_analysis_in_2.67_ang_of_line": {"hcp": 7, "other": 3}}, "at_the_core": {"ang_from_the_core's_middle": 1.3, "side": "away from the extra half-plane (stretched)", "clean_site's_Voronoi_volume_percent_over_the_crystal's": 4.7, "nearest_atoms": "12 Rh at 2.55–2.83 Å", "ang_off_its_site": 0.03, "host_atoms_that_moved_over_0.3_bonds": 0, "Lowdin_charge_e": 0.42, "moment_added_to_the_cell_muB": 0.0, "atoms": ["Ti 0.00 0.00 0.00", "Rh -0.52 -2.17 1.22", "Rh -0.90 2.14 -1.21", "Rh 1.51 2.15 0.16", "Rh 0.03 0.03 -2.63", "Rh 0.03 0.02 2.65", "Rh -0.52 -2.19 -1.47", "Rh -0.92 2.14 1.45", "Rh 1.71 -2.14 -0.17", "Rh 2.44 0.05 -1.30", "Rh -2.47 0.00 1.32", "Rh 2.45 0.04 1.39", "Rh -2.48 0.01 -1.35", "Rh -2.70 -2.25 -0.10", "Rh 1.53 2.18 -2.51", "Rh 1.70 -2.17 2.49", "Rh 1.53 2.17 2.83", "Rh 1.70 -2.16 -2.84", "Rh -3.34 2.16 0.08"]}, "in_the_perfect_crystal": {"nearest_atoms": "12 Rh at 2.64–2.67 Å", "ang_off_its_site": 0.0, "host_atoms_that_moved_over_0.3_bonds": 0, "Lowdin_charge_e": 0.4, "moment_added_to_the_cell_muB": 0.0, "atoms": ["Ti 0.00 0.00 0.00", "Rh 0.00 0.00 2.64", "Rh 0.00 0.00 -2.64", "Rh -1.54 -2.18 0.00", "Rh 1.54 2.18 0.00", "Rh 0.77 -2.18 1.33", "Rh 0.77 -2.18 -1.33", "Rh 2.31 0.00 1.33", "Rh -0.77 2.18 -1.33", "Rh -0.77 2.18 1.33", "Rh -2.31 0.00 -1.33", "Rh 2.31 0.00 -1.33", "Rh -2.31 0.00 1.33", "Rh -1.54 -2.18 -2.67", "Rh 1.54 2.18 2.67", "Rh -1.54 -2.18 2.67", "Rh 1.54 2.18 -2.67", "Rh -3.08 2.18 0.00", "Rh 3.08 -2.18 0.00"]}}, "run_times": ["PBEsol relaxation of the host alone in the dipole's cell, with a search for lower electronic states, in our DFT code (630 atoms): 153 s on one H200.", "a search of a defect's sites and shapes, with the learned potential PET-MAD, 2 runs (243 to 630 atoms): 82 to 112 s each on 16 vCPUs (AMD EPYC, Intel Xeon).", "PBEsol relaxation of the defect in the dipole's cell, with a search for lower electronic states, in our DFT code, 5 runs (630 atoms): 147 to 170 s each on one H200.", "PBEsol single point of the host alone in the dipole's cell, on a finer mesh, in our DFT code (630 atoms): 138 s on one H200.", "PBEsol single point of the defect in the dipole's cell, on a finer mesh, in our DFT code, 2 runs (630 atoms): 155 to 175 s each on one H200.", "r²SCAN single point of the defect in the dipole's cell, with a search for lower electronic states, in our DFT code (630 atoms): 246 s on one H200.", "r²SCAN single point of the host alone in the dipole's cell, with a search for lower electronic states, in our DFT code (630 atoms): 235 s on one H200.", "RPBE single point of the defect in the dipole's cell, with a search for lower electronic states, in our DFT code (630 atoms): 156 s on one H200.", "RPBE single point of the host alone in the dipole's cell, with a search for lower electronic states, in our DFT code (630 atoms): 135 s on one H200.", "PBEsol relaxation of the host alone in the perfect supercell, with a search for lower electronic states, in our DFT code (243 atoms): 627 s on 16 vCPUs (AMD EPYC).", "PBEsol relaxation of the defect in the perfect supercell, with a search for lower electronic states, in our DFT code (243 atoms): 585 s on 16 vCPUs (AMD EPYC).", "PBEsol single point of the host alone in the perfect supercell, on a finer mesh, in our DFT code (243 atoms): 26 s on one H100.", "PBEsol single point of the defect in the perfect supercell, on a finer mesh, in our DFT code (243 atoms): 29 s on one H200.", "r²SCAN single point of the defect in the perfect supercell, with a search for lower electronic states, in our DFT code (243 atoms): 1,292 s on 16 vCPUs (AMD EPYC).", "r²SCAN single point of the host alone in the perfect supercell, with a search for lower electronic states, in our DFT code (243 atoms): 1,103 s on 16 vCPUs (AMD EPYC).", "RPBE single point of the defect in the perfect supercell, with a search for lower electronic states, in our DFT code (243 atoms): 730 s on 16 vCPUs (AMD EPYC).", "RPBE single point of the host alone in the perfect supercell, with a search for lower electronic states, in our DFT code (243 atoms): 514 s on 16 vCPUs (AMD EPYC)."]}